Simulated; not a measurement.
{"formula": "BaLa5Sb6", "space_group": "C2/m", "property": "Bader charges", "method": {"name": "r²SCAN+rVV10, with Bader's analysis of the density", "program": "our DFT code", "known_error": "In our tests on over 100 crystals, our DFT code's and VASP's mean charges of an element differed by 0.01 e in the median, and by about 0.3 e at most, in perchlorates, where our DFT code's match a calculation with all the electrons."}, "notes": ["A Bader charge is not an oxidation state: in a salt it's usually smaller, and in an alloy it also counts how the atoms share the space.", "Our own script averages the atoms' charges, and gives any maximum of the density on a bond between two like atoms of a non-metal or metalloid to those atoms.", "Electrons between the atoms, as in an electride, count as an atom's unless the density has a maximum there.", "The values leave out spin–orbit coupling."], "values": {"mean_charges_e": {"Ba": 1.27, "La": 1.6, "Sb": -1.54}, "mean_basin_volumes_Å3": {"Ba": 28.0, "La": 24.9, "Sb": 46.6}}, "structure": {"cell": {"a": 8.094, "b": 14.019, "c": 8.087, "beta": 109.54}, "sites": [["Ba", "2a", 0, 0, 0], ["La", "2d", 0, 0.5, 0.5], ["La", "4g", 0, 0.3322, 0], ["La", "4h", 0, 0.1632, 0.5], ["Sb", "4i", 0.2611, 0, 0.7448], ["Sb", "8j", 0.2407, 0.327, 0.7424]], "relaxed_in": "r²SCAN+rVV10", "starting_structure": "a guess, made by putting other elements into a known structure and scaling its cell"}, "ground_state": {"method": "r²SCAN+rVV10", "program": "our DFT code", "energy_above_hull_meV_per_atom": 56, "magnetic_order": "none"}, "notes_on_the_results": {"notes": ["The remaining notes are on the crystal's structure and ground state.", "Spin–orbit coupling takes the ground state's density of states at the Fermi level from 0.48 to 0.35 per eV per atom."]}, "run_times": {"this_property": ["Our DFT code, r²SCAN+rVV10 single point with Bader charges (12 atoms, 6×6×6 k-mesh): 27 s on 16 vCPUs (AMD EPYC)."]}}